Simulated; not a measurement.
{"material": "I4/mmm Bi₂O₂Se(112) on Fd-3m Ag₂MoO₄(111)", "family": "junctions of semiconductors and insulators", "design": {"substrate": "Ag2MoO4", "film": "Bi2O2Se", "fit": 1}, "method": "One abrupt interface between two stoichiometric slabs in vacuum, at 0 K, with the film strained to the substrate. Indices are on the axes of each space group's standard setting. Each crystal was relaxed beforehand in r²SCAN+rVV10 in VASP. The learned potential PET-MAD ranked its faces and endings, and with D3 chose the arrangement, and but for magnetic metals and some other magnets set the film's thinning and inner displacements and each slab's far face, which DFT holds as they are. r²SCAN+rVV10 in our DFT code (PAW, 480 eV, dipole correction) relaxed up to 6 Å on each side of the interface, and the same atoms of each slab alone, for up to three pairs of endings. The values are those of the pair with the highest work of separation less the cost of its two cuts, which is the potential's less what the bare slabs gain in DFT. Band edges are those of the unstrained bulk crystals in HSE06, plus any spin–orbit shift, lined up by the atoms' potentials in each slab's middle, and followed to the interface along any field there. The spin–orbit shifts of Bi₂O₂Se are HSE06's own, on that build. They're how far the whole zone's edges move, against the mean potential, when the coupling is turned on. The spin–orbit shifts of Ag₂MoO₄ are from r²SCAN in VASP.", "check_against_measurements": {"summary": "The valence offsets were compared with published measurements on 103 pairs, whatever face was measured, and the conduction offsets on 40, many of them derived from measured gaps. They were 0.91 and 0.93 eV off (root mean square). Half of the valence offsets were within 0.38 eV, but 19 missed by over 1 eV, and the worst by 3.9 eV. Sorted afterwards, those with a face that is said to be made neutral by a partly filled plane, or with a warning of a field, did no better than predicting no change, and those with a gap of over 6 eV were about 1.2 eV off. The work and the dipole are unchecked. About a fifth of the library was added after this comparison: most of its magnets, ordered alloys and semimetals, every crystal of over 24 atoms, and those with Pr, Nd or a noble gas.", "properties": {"valence offset": {"bar": "missed, with a mean error in a change of 0.92 eV, against a bar of 0.35 and 1.76 for predicting no change", "least_change_taken_as_resolved": "0.95 eV"}, "conduction offset": {"bar": "missed, with a mean error in a change of 0.70 eV, against a bar of 0.35 and 1.42 for predicting no change", "least_change_taken_as_resolved": "0.95 eV"}}}, "known_limit": "Our DFT code often warns that a k-mesh, which is shifted off Γ, lacks the crystal's symmetry. For 107 bulk crystals with that warning, the HSE06 gaps were within 0.1 eV of VASP's. Its effect on the slabs is untested.", "warnings": ["Nothing tests how far the two crystals would react in time, or whether this interface could be grown. Other faces, endings or oxygen contents can give very different values."], "caution": "Some of these results are doubtful; see the notes after them.", "substrate": {"formula": "Ag2MoO4", "space_group": "Fd-3m", "lattice_lengths_A": [9.24, 9.24, 9.24], "face": "(111)", "cells_in_the_ending": 2, "outer_planes_before_relaxing": "Ag₃, O₈ at 1.4 Å, Mo₂ at 2.0 Å, Ag₂ at 2.7 Å", "on_the_relaxed_bare_face": "each element's outermost atom lies at a depth of 0.0 Å for O, 0.0 Å for Ag and 1.2 Å for Mo", "hse06_gap_eV": 3.5, "r2scan_rvv10_gap_without_spin_orbit_coupling_eV": 2.34, "spin_orbit_coupling_included": true, "bare_ionisation_energy_eV": 6.41, "bare_electron_affinity_eV": 2.91}, "film": {"formula": "Bi2O2Se", "space_group": "I4/mmm", "lattice_lengths_A": [3.884, 3.884, 12.224], "face": "(112)", "cells_in_the_ending": 1, "outer_planes_before_relaxing": "Bi, O₂Se at 0.7 Å, Bi at 1.5 Å, Bi at 2.5 Å", "on_the_relaxed_bare_face": "each element's outermost atom lies at a depth of 0.0 Å for Bi, 0.3 Å for O and 0.4 Å for Se", "note": "The lattice lengths are the unstrained crystal's, and the bare levels the strained film's.", "hse06_gap_eV": 0.86, "r2scan_rvv10_gap_without_spin_orbit_coupling_eV": 0.85, "spin_orbit_coupling_included": true, "bare_ionisation_energy_eV": 5.28, "bare_electron_affinity_eV": 4.43}, "fit": "2 cells of Bi₂O₂Se(112) on 2 of Ag₂MoO₄(111), with [11-1] along [1-10], in 73.9 Å² and 202 atoms; the film is strained by +3.0% and −2.5% in the plane and +0.3% along its normal", "values": {"valence_offset_eV": 1.04, "conduction_offset_eV": -1.6, "work_of_separation_J_per_m2": 1.13, "shortest_distance_across_A": 2.26, "interface_dipole_eV": -0.08, "alignment": "straddling (type I), with the lower conduction edge in Bi₂O₂Se and the higher valence edge in Bi₂O₂Se"}, "standard_errors": {}, "definitions": {"valence_offset_eV": "The film's valence edge less the substrate's.", "conduction_offset_eV": "The film's conduction edge less the substrate's.", "work_of_separation_J_per_m2": "The energy to part the interface into two relaxed slabs, with the film still strained.", "shortest_distance_across_A": "The shortest distance between an atom of the substrate and one of the film.", "interface_dipole_eV": "How far joining raises the film's levels against the substrate's, from where a common vacuum level puts them."}, "search": ["the learned potential PET-MAD, with D3's dispersion, relaxed 30 placings of 2 pairs of endings, and has a work of separation of 1.12 J/m² for this one", "Ag₂MoO₄(111) is made neutral by a partly filled outer plane, and ends, before relaxing and in 2 cells of its face, in Ag₃, O₈ at 1.4 Å, Mo₂ at 2.0 Å, Ag₂ at 2.7 Å", "Bi₂O₂Se ends, before relaxing and in one cell of its face, in Bi, O₂Se at 0.7 Å, Bi at 1.5 Å, Bi at 2.5 Å"], "other_endings": ["in the same DFT with Ag₂MoO₄ ending in O₂, Ag at 1.1 Å, Mo₂ at 1.8 Å, O₆ at 2.4 Å, which ranks 0.63 J/m² behind: valence offset +2.04 eV, conduction offset −0.60 eV, dipole −0.82 eV and work of separation 0.52 J/m², with a bare ionisation energy of 8.14 eV for Ag₂MoO₄ and Bi–O nearest across (its joined cell's furthest atom, of Ag, moved 1.31 Å; less sure, for a rearranged joined cell)"], "bonding": "shortest distance across 2.26 Å (Bi–O, the film's atom first); contacts within 1.17 times their covalent radii and 0.7 Å of both atoms' shortest: Bi–O 2.7 per nm² at 2.26–2.44 Å, O–Ag 1.4 per nm² at 2.39 Å, Se–Ag 4.1 per nm² at 2.56–2.60 Å, Bi–Ag 1.4 per nm² at 3.12 Å", "structure": {"cell_A": [[-3.267, 5.658, 0.0], [-9.8, -5.658, 0.0], [0.0, 0.0, 57.6]], "symbols": "Ag Ag Ag O O O O O O O O Mo Mo Ag Ag Mo Mo O O O O O O O O Ag Ag Ag Ag Ag Ag O O O O O O O O Mo Mo Ag Ag Mo Mo O O O O O O O O Ag Ag Ag Ag Ag Ag O O O O O O O O Mo Mo Ag Ag Mo Mo O O O O O O O O Ag Ag Ag Ag Ag Ag O O O O O O O O Mo Mo Ag Ag Mo Mo O O O O O O O O Ag Ag Ag Bi O O Se Bi Bi O O Se Bi Bi O O Se Bi Bi O O Se Bi Bi O O Se Bi Bi O O Se Bi Bi O O Se Bi Bi O O Se Bi Bi O O Se Bi Bi O O Se Bi Bi O O Se Bi Bi O O Se Bi Bi O O Se Bi Bi O O Se Bi Bi O O Se Bi Bi O O Se Bi Bi O O Se Bi Bi O O Se Bi", "substrate_atoms": 112, "positions_from_the_learned_potential_A": [[-4.5, -1.57, 7.86], [-4.54, 4.91, 7.58], [-11.58, -1.03, 7.85], [-8.28, 1.3, 8.88], [-11.13, 0.97, 8.56], [-6.6, -2.03, 8.52], [-1.97, 1.0, 8.47], [-4.78, 0.67, 8.06], [-3.35, 3.17, 7.3], [-5.9, 3.32, 8.79], [-9.81, -1.98, 8.9], [-6.56, -3.66, 9.23], [-3.54, 1.83, 8.52], [-9.8, -5.32, 9.89], [-6.61, -0.05, 9.76], [-6.12, 3.53, 10.55], [-9.91, -1.84, 10.63], [-6.74, -3.55, 11.01], [-3.74, 2.32, 10.19], [-4.38, -1.29, 10.85], [-4.89, 4.62, 11.24], [-6.28, 1.93, 11.35], [-11.4, -0.95, 11.1], [-8.48, -0.96, 11.21], [-9.98, -3.5, 11.32], [-1.73, 0.95, 12.54], [-8.16, -4.69, 12.58], [-3.2, 3.48, 12.47], [-8.26, 1.03, 12.48], [-4.66, 0.81, 12.42], [-6.47, -1.68, 12.42], [-5.08, 2.93, 13.92], [-4.72, -2.73, 13.92], [-3.27, -0.21, 13.92], [-8.35, -2.73, 13.92], [-11.25, -2.73, 13.92], [-9.8, -0.21, 13.92], [-0.0, 0.0, 14.07], [-6.53, 0.0, 14.07], [-3.27, -1.89, 14.52], [-9.8, -1.89, 14.52], [-6.53, -3.77, 15.18], [-3.27, 1.89, 15.18], [-0.0, 0.0, 15.85], [-6.53, 0.0, 15.85], [-3.27, -1.89, 16.3], [-9.8, -1.89, 16.3], [-1.45, 0.84, 16.44], [-8.35, -4.82, 16.44], [-3.27, 3.98, 16.44], [-7.99, 0.84, 16.44], [-5.08, 0.84, 16.44], [-6.53, -1.68, 16.44], [-8.17, -2.83, 17.85], [-8.17, 2.83, 17.85], [-9.8, 0.0, 17.85], [-4.9, 2.83, 17.85], [-1.63, 2.83, 17.85], [-3.27, 0.0, 17.85], [-11.61, -0.84, 19.26], [-1.45, -0.84, 19.26], [-9.8, -3.98, 19.26], [-5.08, -0.84, 19.26], [-7.99, -0.84, 19.26], [-6.53, 1.68, 19.26], [-6.53, -3.77, 19.4], [-3.27, 1.89, 19.4], [-0.0, 0.0, 19.85], [-6.53, 0.0, 19.85], [-3.27, -1.89, 20.52], [-9.8, -1.89, 20.52], [-6.53, -3.77, 21.18], [-3.27, 1.89, 21.18], [-0.0, 0.0, 21.63], [-6.53, 0.0, 21.63], [-7.99, -2.93, 21.78], [-5.08, -2.93, 21.78], [-9.8, 0.21, 21.78], [-4.72, 2.73, 21.78], [-1.81, 2.73, 21.78], [-3.27, 0.21, 21.78], [-4.88, -0.9, 23.15], [-4.66, 4.79, 23.25], [-6.51, 1.81, 23.16], [-11.5, -0.98, 23.25], [-8.23, -0.97, 23.11], [-9.87, -3.74, 23.2], [-8.48, 1.01, 24.43], [-8.13, -4.62, 24.57], [-6.58, -2.11, 24.45], [-1.64, 1.01, 24.94], [-4.46, 1.17, 24.63], [-2.99, 3.54, 25.07], [-6.34, 3.81, 24.51], [-9.81, -1.86, 24.79], [-6.63, -3.79, 25.05], [-3.09, 1.84, 25.5], [-9.73, -5.49, 26.39], [-6.4, 0.03, 25.44], [-6.47, 3.67, 26.29], [-9.65, -1.67, 26.54], [-6.54, -3.74, 26.8], [-3.27, 1.66, 27.31], [-4.57, -1.01, 26.91], [-5.07, 4.35, 27.11], [-6.62, 1.98, 26.75], [-10.98, -0.74, 27.21], [-8.11, -0.85, 26.93], [-9.63, -3.26, 27.36], [-2.86, 3.83, 28.47], [-8.0, 0.97, 28.39], [-6.4, -1.79, 28.17], [-8.11, -3.68, 50.3], [-11.69, -0.14, 49.98], [-9.38, 1.19, 49.98], [-1.47, 1.77, 49.94], [-9.73, -0.89, 49.28], [-3.46, 5.23, 48.45], [-8.74, 0.14, 47.55], [-11.11, -1.23, 47.55], [-8.3, -3.36, 47.58], [-1.77, 2.3, 46.82], [-10.24, -0.01, 45.81], [-10.62, -2.18, 45.03], [-8.16, -0.76, 45.03], [-0.4, -0.05, 45.04], [-8.55, -2.92, 44.26], [-2.34, 3.28, 43.29], [-7.62, -1.72, 42.52], [-10.06, -3.12, 42.52], [-10.47, 0.41, 42.52], [-0.65, 0.37, 41.75], [-9.14, -1.91, 40.78], [-9.52, -4.08, 40.01], [-7.06, -2.66, 40.01], [-2.57, 3.7, 40.01], [-10.72, 0.83, 39.24], [-1.24, 1.38, 38.27], [-6.52, -3.62, 37.5], [-8.96, -5.02, 37.5], [-9.37, -1.49, 37.5], [-2.82, 4.13, 36.73], [-8.04, -3.82, 35.76], [-11.69, -0.32, 34.99], [-9.23, 1.1, 34.99], [-1.47, 1.8, 34.99], [-9.6, -1.06, 34.21], [-3.43, 5.19, 33.28], [-8.7, 0.15, 32.47], [-11.14, -1.23, 32.49], [-8.27, -3.39, 32.49], [-1.84, 2.24, 31.73], [-10.1, -0.2, 30.77], [-10.54, -2.27, 30.07], [-8.17, -0.96, 30.01], [-5.16, -2.87, 30.13], [-8.71, -3.24, 29.61], [-3.21, -0.85, 50.3], [-6.79, 2.69, 49.98], [-4.48, 4.02, 49.98], [-6.37, -1.06, 49.94], [-4.83, 1.94, 49.28], [-8.36, 2.4, 48.45], [-3.84, 2.97, 47.55], [-6.21, 1.6, 47.55], [-3.4, -0.53, 47.58], [-6.67, -0.53, 46.82], [-5.34, 2.82, 45.81], [-5.72, 0.65, 45.03], [-3.26, 2.07, 45.03], [-5.3, -2.88, 45.04], [-3.65, -0.09, 44.26], [-7.24, 0.45, 43.29], [-2.72, 1.11, 42.52], [-5.16, -0.29, 42.52], [-5.57, 3.24, 42.52], [-5.55, -2.46, 41.75], [-4.24, 0.91, 40.78], [-4.62, -1.25, 40.01], [-2.16, 0.17, 40.01], [-7.47, 0.88, 40.01], [-5.82, 3.66, 39.24], [-6.14, -1.45, 38.27], [-1.62, -0.79, 37.5], [-4.06, -2.19, 37.5], [-4.47, 1.34, 37.5], [-7.72, 1.3, 36.73], [-3.14, -0.99, 35.76], [-6.79, 2.51, 34.99], [-4.33, 3.93, 34.99], [-6.37, -1.03, 34.99], [-4.73, 1.76, 34.21], [-8.34, 2.34, 33.27], [-3.85, 3.04, 32.49], [-6.23, 1.63, 32.43], [-3.38, -0.51, 32.5], [-6.54, -0.53, 31.49], [-5.37, 2.8, 30.76], [-5.6, 0.69, 29.86], [-3.29, 2.11, 30.06], [-0.51, 0.06, 29.99], [-3.56, 0.25, 29.05]], "relaxed_positions_A": [[-4.5, -1.57, 7.86], [-4.54, 4.91, 7.58], [-11.58, -1.03, 7.85], [-8.28, 1.3, 8.88], [-11.13, 0.97, 8.56], [-6.6, -2.03, 8.52], [-1.97, 1.0, 8.47], [-4.78, 0.67, 8.06], [-3.35, 3.17, 7.3], [-5.9, 3.32, 8.79], [-9.81, -1.98, 8.9], [-6.56, -3.66, 9.23], [-3.54, 1.83, 8.52], [-9.8, -5.32, 9.89], [-6.61, -0.05, 9.76], [-6.12, 3.53, 10.55], [-9.91, -1.84, 10.63], [-6.74, -3.55, 11.01], [-3.74, 2.32, 10.19], [-4.38, -1.29, 10.85], [-4.89, 4.62, 11.24], [-6.28, 1.93, 11.35], [-11.4, -0.95, 11.1], [-8.48, -0.96, 11.21], [-9.98, -3.5, 11.32], [-1.73, 0.95, 12.54], [-8.16, -4.69, 12.58], [-3.2, 3.48, 12.47], [-8.26, 1.03, 12.48], [-4.66, 0.81, 12.42], [-6.47, -1.68, 12.42], [-5.08, 2.93, 13.92], [-4.72, -2.73, 13.92], [-3.27, -0.21, 13.92], [-8.35, -2.73, 13.92], [-11.25, -2.73, 13.92], [-9.8, -0.21, 13.92], [0.0, 0.0, 14.07], [-6.53, 0.0, 14.07], [-3.27, -1.89, 14.52], [-9.8, -1.89, 14.52], [-6.53, -3.77, 15.18], [-3.27, 1.89, 15.18], [0.0, 0.0, 15.85], [-6.53, 0.0, 15.85], [-3.27, -1.89, 16.3], [-9.8, -1.89, 16.3], [-1.45, 0.84, 16.44], [-8.35, -4.82, 16.44], [-3.27, 3.98, 16.44], [-7.99, 0.84, 16.44], [-5.08, 0.84, 16.44], [-6.53, -1.68, 16.44], [-8.17, -2.83, 17.85], [-8.17, 2.83, 17.85], [-9.8, 0.0, 17.85], [-4.9, 2.83, 17.85], [-1.63, 2.83, 17.85], [-3.27, 0.0, 17.85], [-11.61, -0.84, 19.26], [-1.45, -0.84, 19.26], [-9.8, -3.98, 19.26], [-5.08, -0.84, 19.26], [-7.99, -0.84, 19.26], [-6.53, 1.68, 19.26], [-6.53, -3.77, 19.4], [-3.27, 1.89, 19.4], [0.0, 0.0, 19.85], [-6.53, 0.0, 19.85], [-3.27, -1.89, 20.52], [-9.8, -1.89, 20.52], [-6.53, -3.77, 21.18], [-3.27, 1.89, 21.18], [0.0, 0.0, 21.63], [-6.53, 0.0, 21.63], [-7.99, -2.93, 21.78], [-5.08, -2.93, 21.78], [-9.8, 0.21, 21.78], [-4.72, 2.73, 21.78], [-1.81, 2.73, 21.78], [-3.27, 0.21, 21.78], [-4.87, -0.91, 23.15], [-4.66, 4.8, 23.24], [-6.51, 1.82, 23.16], [-11.49, -0.97, 23.27], [-8.23, -0.99, 23.13], [-9.86, -3.75, 23.22], [-8.44, 1.0, 24.45], [-8.11, -4.61, 24.58], [-6.55, -2.12, 24.47], [-1.67, 1.02, 24.93], [-4.49, 1.15, 24.61], [-3.02, 3.54, 25.02], [-6.32, 3.83, 24.5], [-9.81, -1.89, 24.78], [-6.6, -3.79, 25.08], [-3.13, 1.85, 25.48], [-9.74, -5.49, 26.36], [-6.39, 0.02, 25.49], [-6.44, 3.7, 26.29], [-9.67, -1.7, 26.53], [-6.52, -3.76, 26.83], [-3.32, 1.69, 27.29], [-4.57, -1.01, 26.89], [-5.06, 4.4, 27.11], [-6.58, 2.01, 26.77], [-10.98, -0.74, 27.19], [-8.12, -0.9, 26.93], [-9.67, -3.28, 27.36], [-2.87, 3.85, 28.46], [-7.91, 0.97, 28.39], [-6.38, -1.79, 28.16], [-8.11, -3.67, 50.32], [-11.7, -0.14, 50.0], [-9.39, 1.19, 50.0], [-1.47, 1.78, 49.96], [-9.73, -0.88, 49.3], [-3.46, 5.24, 48.47], [-8.74, 0.15, 47.57], [-11.12, -1.23, 47.56], [-8.3, -3.35, 47.6], [-1.77, 2.31, 46.84], [-10.24, -0.01, 45.82], [-10.63, -2.17, 45.05], [-8.16, -0.75, 45.05], [-0.41, -0.05, 45.06], [-8.55, -2.92, 44.28], [-2.34, 3.28, 43.31], [-7.63, -1.71, 42.54], [-10.07, -3.12, 42.54], [-10.48, 0.42, 42.54], [-0.65, 0.37, 41.77], [-9.14, -1.91, 40.8], [-9.53, -4.08, 40.03], [-7.07, -2.65, 40.03], [-2.58, 3.71, 40.03], [-10.72, 0.84, 39.26], [-1.25, 1.38, 38.29], [-6.53, -3.61, 37.52], [-8.97, -5.02, 37.52], [-9.38, -1.48, 37.52], [-2.82, 4.13, 36.75], [-8.05, -3.81, 35.78], [-11.7, -0.32, 35.01], [-9.24, 1.1, 35.01], [-1.48, 1.81, 35.01], [-9.62, -1.05, 34.2], [-3.44, 5.2, 33.3], [-8.72, 0.16, 32.48], [-11.14, -1.22, 32.49], [-8.26, -3.38, 32.48], [-1.85, 2.26, 31.73], [-10.11, -0.17, 30.78], [-10.56, -2.25, 30.07], [-8.18, -0.94, 30.01], [-5.16, -2.86, 30.14], [-8.73, -3.23, 29.61], [-3.21, -0.84, 50.32], [-6.8, 2.69, 50.0], [-4.49, 4.02, 50.0], [-6.37, -1.05, 49.96], [-4.83, 1.95, 49.3], [-8.36, 2.41, 48.47], [-3.84, 2.97, 47.57], [-6.22, 1.6, 47.56], [-3.4, -0.52, 47.6], [-6.67, -0.52, 46.84], [-5.34, 2.82, 45.82], [-5.73, 0.65, 45.05], [-3.26, 2.08, 45.05], [-5.31, -2.88, 45.06], [-3.65, -0.09, 44.28], [-7.24, 0.46, 43.31], [-2.73, 1.12, 42.54], [-5.17, -0.29, 42.54], [-5.58, 3.25, 42.54], [-5.55, -2.45, 41.77], [-4.24, 0.92, 40.8], [-4.63, -1.25, 40.03], [-2.17, 0.18, 40.03], [-7.48, 0.88, 40.03], [-5.82, 3.67, 39.26], [-6.15, -1.45, 38.29], [-1.63, -0.78, 37.52], [-4.07, -2.19, 37.52], [-4.48, 1.34, 37.52], [-7.72, 1.3, 36.75], [-3.15, -0.98, 35.78], [-6.8, 2.51, 35.01], [-4.34, 3.93, 35.01], [-6.38, -1.02, 35.01], [-4.75, 1.78, 34.21], [-8.35, 2.34, 33.29], [-3.85, 3.05, 32.5], [-6.22, 1.65, 32.44], [-3.36, -0.52, 32.52], [-6.55, -0.53, 31.47], [-5.4, 2.85, 30.79], [-5.6, 0.72, 29.86], [-3.29, 2.13, 30.06], [-0.51, 0.06, 30.02], [-3.57, 0.29, 29.06]], "largest_force_eV_per_A": 0.071}, "notes_on_the_results": {"warnings": ["Ag₂MoO₄'s bare levels, and so the dipole, are those of its partly filled plane, and may be far from a real surface's. So may the line-up, where the crystals hardly bond.", "The joined cell has rearranged, moving an atom of Ag in Ag₂MoO₄ by 3.0 Å, and another search could end elsewhere.", "Alone, the slab of Ag₂MoO₄ has rearranged, moving an atom of Ag by 3.3 Å. Its bare levels are that slab's, and the work is measured against it.", "The comparison with measurements had no search of the whole zone, and took every spin–orbit shift from r²SCAN, so it doesn't test how the edges of Bi₂O₂Se are found here."]}, "run_times": ["structure search with the learned potential PET-MAD and D3 (202 atoms): 1,092 s on 16 vCPUs (AMD EPYC).", "r²SCAN+rVV10 potentials and edges of a bulk crystal in our DFT code, 2 runs (5 to 14 atoms): 5 to 8 s each on 16 vCPUs (AMD EPYC, Intel Xeon).", "HSE06 band edges of a bulk crystal in our DFT code, 2 runs (5 to 14 atoms): 6 to 13 s each on 16 vCPUs (AMD EPYC).", "r²SCAN+rVV10 relaxation of a slab in our DFT code, 5 runs (90 to 202 atoms): 183 to 1,942 s each on 16 vCPUs (AMD EPYC, Intel Xeon).", "r²SCAN+rVV10 single point of a slab in our DFT code, 5 runs (90 to 202 atoms): 62 to 484 s each on 16 vCPUs (AMD EPYC, Intel Xeon).", "HSE06 band edges of Ag₂MoO₄, at listed points and over the zone, in our DFT code (14 atoms): 23 s on 16 vCPUs (AMD EPYC).", "HSE06 band edges of Bi₂O₂Se, at listed points and over the zone, in our DFT code (5 atoms): 14 s on 16 vCPUs (AMD EPYC).", "HSE06 band edges of Bi₂O₂Se over the zone, without and with spin–orbit coupling, each started from r²SCAN, in our DFT code (5 atoms): 34 s on 16 vCPUs (Intel Xeon)."]}